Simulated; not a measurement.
{"series": "Thermal ALD from Ni(CO)4 and SiH4 and then H2", "what_changes": "the film or its face", "about": "These values are gathered from the members' own records, and the series may have further members that aren't given here. A pair of members is compared in the methods that have both. The methods disagree on it if two put it in opposite orders, each by more than any stated margin, and it's otherwise too close to tell if one is within that margin. Signs are counted likewise. A percentage is null where the mean size is within the margin. Agreement between methods doesn't show that they're right.", "quantities": [{"quantity": "the lowest temperature at which the film grows, limited or not, in K", "methods_and_checks": ["Our own mean-field simulations of thermal ALD on one face of the film, every 25 °C from 50 to 650 °C, with rate constants from plane-wave DFT: rev-vdW-DF2's structures and vibrations, and each functional's single points. Doses are 10 Pa of the precursor for 2 s and 100 Pa of each co-reactant for 10 s. optB88-vdW is close kin to rev-vdW-DF2, and RPBE has no dispersion, which can give a molecule a false barrier to landing. The model has only the film's own surface and buries free carbon only where a quantity says so, so it can miss the decomposition that ends a real window. It assumes that by-products never return, so that an uphill cycle can run, that a dose of Si or B limits itself, and that just one layer of a compound film can react in a cycle, and mixes freely. It also assumes that H and a co-reactant's own species don't crowd the precursor's, though in DFT's layers they do. Many windows rest on that, so a note gives rev-vdW-DF2's value with shared crowding where it differs. Each cycle has its own list of steps, whose choice can change a carbon-bearing precursor's growth hundreds of times, and decide whether there is any. A full layer can jam, since a step's products need their whole size in it, which can give a false lack of growth. Growth can be very sensitive to those sizes: making one residue 7% smaller cut one cycle's a hundredfold, and giving fragments that differ only in H their own sizes, in place of one, moved some onsets by over 200 K, in several functionals alike. Growth counts as the film's where it's near its composition, the precursor doesn't go on depositing with its residues, and no one foreign solid stays favoured, with over one atom a nm² of its foreign elements on the face, through all the doses (in unlimited growth, the precursor's) of the last cycle, or of most of the last ones where they swing. One usually is after some dose, so a real film may be impure. Growth doesn't count as self-limited where a longer dose of the precursor, or of a co-reactant with Al or Zn, was found to raise the deposit steeply, to several layers. All four functionals put every checked deposition from a halide, a carbonyl or RuO4 too far uphill, by about half of its enthalpy's mean size, so a lack of growth, or etching, may be false even where they agree. This model missed our pass mark against published processes (70% of each outcome right, and temperatures within 50 K, better than guessing their median and 75% in order). So did an earlier version, whose cases guided its changes. It ran at its own doses, on flat faces, and is fitted to no case, but wasn't built blind to any. Growth counted, self-limited or not, at any temperature that the paper tried, unless one foreign solid stayed favoured. The figures are rev-vdW-DF2's. Its new cases are too few for a pass. Of 6 processes that grew the metal, it grew it in 3, but all of those are just old cases with one more dose. In 6 that grew an oxide or a nitride, it grew no metal, but nothing else either. For 7 precursors, its temperatures of decomposition were a mean 219 K from the published ones (42% of the absolute temperature; +162 K with its sign), or 120 K (23%; +40 K) if their carbon can become graphite, against 85 K for guessing their median. Many of the published ones are only upper bounds, and one is disputed. On the old cases, which are no test of the changes, it grew the metal in 19 of the 24 that did (RPBE in 4, and rev-vdW-DF2 in 2 if every adsorbate crowds every other), and wrongly in 3 of the 11 that didn't. It was off by 78 K (16%; +58 K) in 18 lowest reported temperatures of growth, against 47 K for guessing, and by 267 K (50%; +255 K) in 8 of decomposition, or 126 K (24%; +37 K) with graphite, against 86 K. Temperatures outside 50 to 650 °C count as those ends, and without graphite 9 of the 15 precursors didn't decompose below 650 °C. Most of the processes that grew the metal burn the ligands of Ru, Rh or Ir, and none confirms the model's growth from a chloride, or of a silicide or an aluminide. The model also missed our pass mark on published processes for Co, Cu, Ni, Pt, W and four nitrides, with no silicide or aluminide among them. They were listed beforehand, but the model was then changed after runs on closely related cycles, and a few weren't calculated. In rev-vdW-DF2 it grew the metal in 13 of 15 that did (7 if every adsorbate crowds every other, and 4 in RPBE), though two of those were only a Cu precursor's own decomposition. The count stayed at 13 until more of nitrogen's steps were added, which made it 14, but that came after these results had been seen, so the gain is no test. It grew the metal in just 2 of 12 more that had been set aside as poorer tests. It grew a conducting nitride in 2 of 10 that did, and only from 450 °C. Of 28 that gave an oxide, another nitride or nothing, it wrongly grew the conductor in 11 (4 with that crowding), and nothing in 14. With O₂ or O₃ as the only co-reactant, all 12 processes of Co, Cu, Ni and W really gave oxides, but it gave the metal in 7. It was off by a mean 122 K (23% of the absolute temperature; +89 K with its sign) in 11 lowest reported temperatures of growth, most of all on the nitrides, against 79 K for guessing their median. In 11 temperatures of decomposition, many only bounds and none on Cu or Ni, it was off by 264 K (51%; +264 K), or 135 K (26%; +84 K) with graphite, against 66 K. Those figures count as 650 °C the 2 that didn't grow below that, and the 7 that didn't decompose (1 with graphite)."], "members": [{"member": "NiSi(010)", "note": "None up to 923 K in rev-vdW-DF2, r²SCAN+rVV10, optB88-vdW and RPBE. The cycles already deposit from 323 K in r²SCAN+rVV10 (solid SiO2) and 323 K in optB88-vdW (solid SiO2), and only the favouring of that solid keeps this from counting. How much of it would form wasn't calculated. Any metal from the precursor by itself grows at this compound face's rates, though it would soon cover the face, so such growth may be false. The precursor's carbon has no sink in the model's main runs, so any that stays shuts the face, and limits the growth by assumption. A lack of deposition by the precursor alone, or a window's upper end, is therefore no sign that it's stable. In the other limit, if its carbon can also become graphite with no barrier, which may be too easy, the precursor alone first goes on depositing at 50 °C in rev-vdW-DF2. Only bare C atoms and chains become graphite, so any other fragments can jam the face, and delay that by over 100 K. In rev-vdW-DF2 at 50 to 175 °C a dose converts or removes nearly all of the main solid in the one layer within reach, so with a deeper reach it might go on. Near or below the simulated amounts of Ni* and O*, DFT's layers rebuild the face or react, so their saturation is unsure, and a real face may go on reacting."}, {"member": "NiSi(111)", "note": "None up to 923 K in rev-vdW-DF2, r²SCAN+rVV10 and RPBE. With shared crowding, 498 K. How much of it would form wasn't calculated. Any metal from the precursor by itself grows at this compound face's rates, though it would soon cover the face, so such growth may be false. The precursor's carbon has no sink in the model's main runs, so any that stays shuts the face, and limits the growth by assumption. A lack of deposition by the precursor alone, or a window's upper end, is therefore no sign that it's stable. In the other limit, if its carbon can also become graphite with no barrier, which may be too easy, the precursor alone first goes on depositing at 250 °C in rev-vdW-DF2. Only bare C atoms and chains become graphite, so any other fragments can jam the face, and delay that by over 100 K. In rev-vdW-DF2 at 275 to 400 °C a dose converts or removes nearly all of the main solid in the one layer within reach, so with a deeper reach it might go on.", "optB88-vdW": 473.0}, {"member": "NiSi₂(111)", "note": "None up to 923 K in RPBE. With shared crowding, 573 K. Any metal from the precursor by itself grows at this compound face's rates, though it would soon cover the face, so such growth may be false. The precursor's carbon has no sink in the model's main runs, so any that stays shuts the face, and limits the growth by assumption. A lack of deposition by the precursor alone, or a window's upper end, is therefore no sign that it's stable. In the other limit, if its carbon can also become graphite with no barrier, which may be too easy, the precursor alone first goes on depositing at 275 °C in rev-vdW-DF2. Only bare C atoms and chains become graphite, so any other fragments can jam the face, and delay that by over 100 K. Near or below the simulated amounts of Ni*, DFT's layers rebuild the face or react, so their saturation is unsure, and a real face may go on reacting.", "r²SCAN+rVV10": 623.0, "optB88-vdW": 773.0}, {"member": "δ-Ni₂Si(100)", "note": "None up to 923 K in rev-vdW-DF2, r²SCAN+rVV10, optB88-vdW and RPBE. Any metal from the precursor by itself grows at this compound face's rates, though it would soon cover the face, so such growth may be false. The precursor's carbon has no sink in the model's main runs, so any that stays shuts the face, and limits the growth by assumption. A lack of deposition by the precursor alone, or a window's upper end, is therefore no sign that it's stable. In the other limit, if its carbon can also become graphite with no barrier, which may be too easy, the precursor alone first goes on depositing at 50 °C in rev-vdW-DF2. Only bare C atoms and chains become graphite, so any other fragments can jam the face, and delay that by over 100 K. Near or below the simulated amounts of Si*, DFT's layers rebuild the face or react, so their saturation is unsure, and a real face may go on reacting."}]}, {"quantity": "the lowest temperature at which the precursor by itself goes on depositing its metal, or a carbide, nitride, oxide or phosphide of it, in K", "methods_and_checks": ["Our own mean-field simulations of thermal ALD on one face of the film, every 25 °C from 50 to 650 °C, with rate constants from plane-wave DFT: rev-vdW-DF2's structures and vibrations, and each functional's single points. Doses are 10 Pa of the precursor for 2 s and 100 Pa of each co-reactant for 10 s. optB88-vdW is close kin to rev-vdW-DF2, and RPBE has no dispersion, which can give a molecule a false barrier to landing. The model has only the film's own surface and buries free carbon only where a quantity says so, so it can miss the decomposition that ends a real window. It assumes that by-products never return, so that an uphill cycle can run, that a dose of Si or B limits itself, and that just one layer of a compound film can react in a cycle, and mixes freely. It also assumes that H and a co-reactant's own species don't crowd the precursor's, though in DFT's layers they do. Many windows rest on that, so a note gives rev-vdW-DF2's value with shared crowding where it differs. Each cycle has its own list of steps, whose choice can change a carbon-bearing precursor's growth hundreds of times, and decide whether there is any. A full layer can jam, since a step's products need their whole size in it, which can give a false lack of growth. Growth can be very sensitive to those sizes: making one residue 7% smaller cut one cycle's a hundredfold, and giving fragments that differ only in H their own sizes, in place of one, moved some onsets by over 200 K, in several functionals alike. Growth counts as the film's where it's near its composition, the precursor doesn't go on depositing with its residues, and no one foreign solid stays favoured, with over one atom a nm² of its foreign elements on the face, through all the doses (in unlimited growth, the precursor's) of the last cycle, or of most of the last ones where they swing. One usually is after some dose, so a real film may be impure. Growth doesn't count as self-limited where a longer dose of the precursor, or of a co-reactant with Al or Zn, was found to raise the deposit steeply, to several layers. All four functionals put every checked deposition from a halide, a carbonyl or RuO4 too far uphill, by about half of its enthalpy's mean size, so a lack of growth, or etching, may be false even where they agree. This model missed our pass mark against published processes (70% of each outcome right, and temperatures within 50 K, better than guessing their median and 75% in order). So did an earlier version, whose cases guided its changes. It ran at its own doses, on flat faces, and is fitted to no case, but wasn't built blind to any. Growth counted, self-limited or not, at any temperature that the paper tried, unless one foreign solid stayed favoured. The figures are rev-vdW-DF2's. Its new cases are too few for a pass. Of 6 processes that grew the metal, it grew it in 3, but all of those are just old cases with one more dose. In 6 that grew an oxide or a nitride, it grew no metal, but nothing else either. For 7 precursors, its temperatures of decomposition were a mean 219 K from the published ones (42% of the absolute temperature; +162 K with its sign), or 120 K (23%; +40 K) if their carbon can become graphite, against 85 K for guessing their median. Many of the published ones are only upper bounds, and one is disputed. On the old cases, which are no test of the changes, it grew the metal in 19 of the 24 that did (RPBE in 4, and rev-vdW-DF2 in 2 if every adsorbate crowds every other), and wrongly in 3 of the 11 that didn't. It was off by 78 K (16%; +58 K) in 18 lowest reported temperatures of growth, against 47 K for guessing, and by 267 K (50%; +255 K) in 8 of decomposition, or 126 K (24%; +37 K) with graphite, against 86 K. Temperatures outside 50 to 650 °C count as those ends, and without graphite 9 of the 15 precursors didn't decompose below 650 °C. Most of the processes that grew the metal burn the ligands of Ru, Rh or Ir, and none confirms the model's growth from a chloride, or of a silicide or an aluminide. The model also missed our pass mark on published processes for Co, Cu, Ni, Pt, W and four nitrides, with no silicide or aluminide among them. They were listed beforehand, but the model was then changed after runs on closely related cycles, and a few weren't calculated. In rev-vdW-DF2 it grew the metal in 13 of 15 that did (7 if every adsorbate crowds every other, and 4 in RPBE), though two of those were only a Cu precursor's own decomposition. The count stayed at 13 until more of nitrogen's steps were added, which made it 14, but that came after these results had been seen, so the gain is no test. It grew the metal in just 2 of 12 more that had been set aside as poorer tests. It grew a conducting nitride in 2 of 10 that did, and only from 450 °C. Of 28 that gave an oxide, another nitride or nothing, it wrongly grew the conductor in 11 (4 with that crowding), and nothing in 14. With O₂ or O₃ as the only co-reactant, all 12 processes of Co, Cu, Ni and W really gave oxides, but it gave the metal in 7. It was off by a mean 122 K (23% of the absolute temperature; +89 K with its sign) in 11 lowest reported temperatures of growth, most of all on the nitrides, against 79 K for guessing their median. In 11 temperatures of decomposition, many only bounds and none on Cu or Ni, it was off by 264 K (51%; +264 K), or 135 K (26%; +84 K) with graphite, against 66 K. Those figures count as 650 °C the 2 that didn't grow below that, and the 7 that didn't decompose (1 with graphite)."], "members": [{"member": "NiSi(010)", "note": "Perhaps lower in rev-vdW-DF2 and optB88-vdW. Any metal from the precursor by itself grows at this compound face's rates, though it would soon cover the face, so such growth may be false. The precursor's carbon has no sink in the model's main runs, so any that stays shuts the face, and limits the growth by assumption. A lack of deposition by the precursor alone, or a window's upper end, is therefore no sign that it's stable. In the other limit, if its carbon can also become graphite with no barrier, which may be too easy, the precursor alone first goes on depositing at 50 °C in rev-vdW-DF2. Only bare C atoms and chains become graphite, so any other fragments can jam the face, and delay that by over 100 K. Near or below the simulated amounts of Ni* and O*, DFT's layers rebuild the face or react, so their saturation is unsure, and a real face may go on reacting.", "rev-vdW-DF2": 323.0, "r²SCAN+rVV10": 348.0, "optB88-vdW": 323.0, "RPBE": 598.0}, {"member": "NiSi(111)", "note": "No temperature can be given in RPBE. Any metal from the precursor by itself grows at this compound face's rates, though it would soon cover the face, so such growth may be false. The precursor's carbon has no sink in the model's main runs, so any that stays shuts the face, and limits the growth by assumption. A lack of deposition by the precursor alone, or a window's upper end, is therefore no sign that it's stable. In the other limit, if its carbon can also become graphite with no barrier, which may be too easy, the precursor alone first goes on depositing at 250 °C in rev-vdW-DF2. Only bare C atoms and chains become graphite, so any other fragments can jam the face, and delay that by over 100 K.", "rev-vdW-DF2": 523.0, "r²SCAN+rVV10": 548.0, "optB88-vdW": 548.0}, {"member": "NiSi₂(111)", "note": "No temperature can be given in RPBE. With shared crowding, none. Any metal from the precursor by itself grows at this compound face's rates, though it would soon cover the face, so such growth may be false. The precursor's carbon has no sink in the model's main runs, so any that stays shuts the face, and limits the growth by assumption. A lack of deposition by the precursor alone, or a window's upper end, is therefore no sign that it's stable. In the other limit, if its carbon can also become graphite with no barrier, which may be too easy, the precursor alone first goes on depositing at 275 °C in rev-vdW-DF2. Only bare C atoms and chains become graphite, so any other fragments can jam the face, and delay that by over 100 K. Near or below the simulated amounts of Ni*, DFT's layers rebuild the face or react, so their saturation is unsure, and a real face may go on reacting.", "rev-vdW-DF2": 548.0, "r²SCAN+rVV10": 548.0, "optB88-vdW": 498.0}, {"member": "δ-Ni₂Si(100)", "note": "Perhaps lower in rev-vdW-DF2, r²SCAN+rVV10, optB88-vdW and RPBE. Any metal from the precursor by itself grows at this compound face's rates, though it would soon cover the face, so such growth may be false. The precursor's carbon has no sink in the model's main runs, so any that stays shuts the face, and limits the growth by assumption. A lack of deposition by the precursor alone, or a window's upper end, is therefore no sign that it's stable. In the other limit, if its carbon can also become graphite with no barrier, which may be too easy, the precursor alone first goes on depositing at 50 °C in rev-vdW-DF2. Only bare C atoms and chains become graphite, so any other fragments can jam the face, and delay that by over 100 K.", "rev-vdW-DF2": 323.0, "r²SCAN+rVV10": 323.0, "optB88-vdW": 323.0, "RPBE": 323.0}], "agreement": {"all methods but RPBE": {"on_each_member's_sign": {"agree": 4, "disagree": 0}, "on_each_pair's_order": {"agree": 4, "disagree": 0, "too_close_to_tell": 2}}, "all methods": {"on_each_member's_sign": {"agree": 4, "disagree": 0}, "on_each_pair's_order": {"agree": 4, "disagree": 0, "too_close_to_tell": 2}}, "r²SCAN+rVV10 against rev-vdW-DF2": {"on_each_member's_sign": {"agree": 4, "disagree": 0}, "on_each_pair's_order": {"agree": 4, "disagree": 0, "too_close_to_tell": 2}, "mean_difference": 12.5, "mean_absolute_difference_as_percent_of_the_mean_size": 2.9, "mean_absolute_difference_in_changes_between_members_as_percent_of_their_mean_size": 11.4}, "optB88-vdW against rev-vdW-DF2": {"on_each_member's_sign": {"agree": 4, "disagree": 0}, "on_each_pair's_order": {"agree": 4, "disagree": 0, "too_close_to_tell": 2}, "mean_difference": -6.25, "mean_absolute_difference_as_percent_of_the_mean_size": 4.4, "mean_absolute_difference_in_changes_between_members_as_percent_of_their_mean_size": 25.7}, "RPBE against rev-vdW-DF2": {"on_each_member's_sign": {"agree": 2, "disagree": 0}, "on_each_pair's_order": {"agree": 0, "disagree": 0, "too_close_to_tell": 1}, "mean_difference": 138.0, "mean_absolute_difference_as_percent_of_the_mean_size": 42.6, "mean_absolute_difference_in_changes_between_members_as_percent_of_their_mean_size": null}}}, {"quantity": "the lowest temperature at which the precursor by itself goes on depositing if its carbon can also become graphite with no barrier, in K", "methods_and_checks": ["Our own mean-field simulations of thermal ALD on one face of the film, every 25 °C from 50 to 650 °C, with rate constants from plane-wave DFT: rev-vdW-DF2's structures and vibrations, and each functional's single points. Doses are 10 Pa of the precursor for 2 s and 100 Pa of each co-reactant for 10 s. optB88-vdW is close kin to rev-vdW-DF2, and RPBE has no dispersion, which can give a molecule a false barrier to landing. The model has only the film's own surface and buries free carbon only where a quantity says so, so it can miss the decomposition that ends a real window. It assumes that by-products never return, so that an uphill cycle can run, that a dose of Si or B limits itself, and that just one layer of a compound film can react in a cycle, and mixes freely. It also assumes that H and a co-reactant's own species don't crowd the precursor's, though in DFT's layers they do. Many windows rest on that, so a note gives rev-vdW-DF2's value with shared crowding where it differs. Each cycle has its own list of steps, whose choice can change a carbon-bearing precursor's growth hundreds of times, and decide whether there is any. A full layer can jam, since a step's products need their whole size in it, which can give a false lack of growth. Growth can be very sensitive to those sizes: making one residue 7% smaller cut one cycle's a hundredfold, and giving fragments that differ only in H their own sizes, in place of one, moved some onsets by over 200 K, in several functionals alike. Growth counts as the film's where it's near its composition, the precursor doesn't go on depositing with its residues, and no one foreign solid stays favoured, with over one atom a nm² of its foreign elements on the face, through all the doses (in unlimited growth, the precursor's) of the last cycle, or of most of the last ones where they swing. One usually is after some dose, so a real film may be impure. Growth doesn't count as self-limited where a longer dose of the precursor, or of a co-reactant with Al or Zn, was found to raise the deposit steeply, to several layers. All four functionals put every checked deposition from a halide, a carbonyl or RuO4 too far uphill, by about half of its enthalpy's mean size, so a lack of growth, or etching, may be false even where they agree. This model missed our pass mark against published processes (70% of each outcome right, and temperatures within 50 K, better than guessing their median and 75% in order). So did an earlier version, whose cases guided its changes. It ran at its own doses, on flat faces, and is fitted to no case, but wasn't built blind to any. Growth counted, self-limited or not, at any temperature that the paper tried, unless one foreign solid stayed favoured. The figures are rev-vdW-DF2's. Its new cases are too few for a pass. Of 6 processes that grew the metal, it grew it in 3, but all of those are just old cases with one more dose. In 6 that grew an oxide or a nitride, it grew no metal, but nothing else either. For 7 precursors, its temperatures of decomposition were a mean 219 K from the published ones (42% of the absolute temperature; +162 K with its sign), or 120 K (23%; +40 K) if their carbon can become graphite, against 85 K for guessing their median. Many of the published ones are only upper bounds, and one is disputed. On the old cases, which are no test of the changes, it grew the metal in 19 of the 24 that did (RPBE in 4, and rev-vdW-DF2 in 2 if every adsorbate crowds every other), and wrongly in 3 of the 11 that didn't. It was off by 78 K (16%; +58 K) in 18 lowest reported temperatures of growth, against 47 K for guessing, and by 267 K (50%; +255 K) in 8 of decomposition, or 126 K (24%; +37 K) with graphite, against 86 K. Temperatures outside 50 to 650 °C count as those ends, and without graphite 9 of the 15 precursors didn't decompose below 650 °C. Most of the processes that grew the metal burn the ligands of Ru, Rh or Ir, and none confirms the model's growth from a chloride, or of a silicide or an aluminide. The model also missed our pass mark on published processes for Co, Cu, Ni, Pt, W and four nitrides, with no silicide or aluminide among them. They were listed beforehand, but the model was then changed after runs on closely related cycles, and a few weren't calculated. In rev-vdW-DF2 it grew the metal in 13 of 15 that did (7 if every adsorbate crowds every other, and 4 in RPBE), though two of those were only a Cu precursor's own decomposition. The count stayed at 13 until more of nitrogen's steps were added, which made it 14, but that came after these results had been seen, so the gain is no test. It grew the metal in just 2 of 12 more that had been set aside as poorer tests. It grew a conducting nitride in 2 of 10 that did, and only from 450 °C. Of 28 that gave an oxide, another nitride or nothing, it wrongly grew the conductor in 11 (4 with that crowding), and nothing in 14. With O₂ or O₃ as the only co-reactant, all 12 processes of Co, Cu, Ni and W really gave oxides, but it gave the metal in 7. It was off by a mean 122 K (23% of the absolute temperature; +89 K with its sign) in 11 lowest reported temperatures of growth, most of all on the nitrides, against 79 K for guessing their median. In 11 temperatures of decomposition, many only bounds and none on Cu or Ni, it was off by 264 K (51%; +264 K), or 135 K (26%; +84 K) with graphite, against 66 K. Those figures count as 650 °C the 2 that didn't grow below that, and the 7 that didn't decompose (1 with graphite)."], "members": [{"member": "NiSi(010)", "note": "Perhaps lower in rev-vdW-DF2 and optB88-vdW. Any metal from the precursor by itself grows at this compound face's rates, though it would soon cover the face, so such growth may be false. The precursor's carbon has no sink in the model's main runs, so any that stays shuts the face, and limits the growth by assumption. A lack of deposition by the precursor alone, or a window's upper end, is therefore no sign that it's stable. In the other limit, if its carbon can also become graphite with no barrier, which may be too easy, the precursor alone first goes on depositing at 50 °C in rev-vdW-DF2. Only bare C atoms and chains become graphite, so any other fragments can jam the face, and delay that by over 100 K. Near or below the simulated amounts of Ni* and O*, DFT's layers rebuild the face or react, so their saturation is unsure, and a real face may go on reacting.", "rev-vdW-DF2": 323.0, "r²SCAN+rVV10": 348.0, "optB88-vdW": 323.0, "RPBE": 598.0}, {"member": "NiSi(111)", "note": "No temperature can be given in RPBE. Any metal from the precursor by itself grows at this compound face's rates, though it would soon cover the face, so such growth may be false. The precursor's carbon has no sink in the model's main runs, so any that stays shuts the face, and limits the growth by assumption. A lack of deposition by the precursor alone, or a window's upper end, is therefore no sign that it's stable. In the other limit, if its carbon can also become graphite with no barrier, which may be too easy, the precursor alone first goes on depositing at 250 °C in rev-vdW-DF2. Only bare C atoms and chains become graphite, so any other fragments can jam the face, and delay that by over 100 K.", "rev-vdW-DF2": 523.0, "r²SCAN+rVV10": 548.0, "optB88-vdW": 548.0}, {"member": "NiSi₂(111)", "note": "No temperature can be given in RPBE. With shared crowding, none. Any metal from the precursor by itself grows at this compound face's rates, though it would soon cover the face, so such growth may be false. The precursor's carbon has no sink in the model's main runs, so any that stays shuts the face, and limits the growth by assumption. A lack of deposition by the precursor alone, or a window's upper end, is therefore no sign that it's stable. In the other limit, if its carbon can also become graphite with no barrier, which may be too easy, the precursor alone first goes on depositing at 275 °C in rev-vdW-DF2. Only bare C atoms and chains become graphite, so any other fragments can jam the face, and delay that by over 100 K. Near or below the simulated amounts of Ni*, DFT's layers rebuild the face or react, so their saturation is unsure, and a real face may go on reacting.", "rev-vdW-DF2": 548.0, "r²SCAN+rVV10": 548.0, "optB88-vdW": 498.0}, {"member": "δ-Ni₂Si(100)", "note": "Perhaps lower in rev-vdW-DF2, r²SCAN+rVV10, optB88-vdW and RPBE. Any metal from the precursor by itself grows at this compound face's rates, though it would soon cover the face, so such growth may be false. The precursor's carbon has no sink in the model's main runs, so any that stays shuts the face, and limits the growth by assumption. A lack of deposition by the precursor alone, or a window's upper end, is therefore no sign that it's stable. In the other limit, if its carbon can also become graphite with no barrier, which may be too easy, the precursor alone first goes on depositing at 50 °C in rev-vdW-DF2. Only bare C atoms and chains become graphite, so any other fragments can jam the face, and delay that by over 100 K.", "rev-vdW-DF2": 323.0, "r²SCAN+rVV10": 323.0, "optB88-vdW": 323.0, "RPBE": 323.0}], "agreement": {"all methods but RPBE": {"on_each_member's_sign": {"agree": 4, "disagree": 0}, "on_each_pair's_order": {"agree": 4, "disagree": 0, "too_close_to_tell": 2}}, "all methods": {"on_each_member's_sign": {"agree": 4, "disagree": 0}, "on_each_pair's_order": {"agree": 4, "disagree": 0, "too_close_to_tell": 2}}, "r²SCAN+rVV10 against rev-vdW-DF2": {"on_each_member's_sign": {"agree": 4, "disagree": 0}, "on_each_pair's_order": {"agree": 4, "disagree": 0, "too_close_to_tell": 2}, "mean_difference": 12.5, "mean_absolute_difference_as_percent_of_the_mean_size": 2.9, "mean_absolute_difference_in_changes_between_members_as_percent_of_their_mean_size": 11.4}, "optB88-vdW against rev-vdW-DF2": {"on_each_member's_sign": {"agree": 4, "disagree": 0}, "on_each_pair's_order": {"agree": 4, "disagree": 0, "too_close_to_tell": 2}, "mean_difference": -6.25, "mean_absolute_difference_as_percent_of_the_mean_size": 4.4, "mean_absolute_difference_in_changes_between_members_as_percent_of_their_mean_size": 25.7}, "RPBE against rev-vdW-DF2": {"on_each_member's_sign": {"agree": 2, "disagree": 0}, "on_each_pair's_order": {"agree": 0, "disagree": 0, "too_close_to_tell": 1}, "mean_difference": 138.0, "mean_absolute_difference_as_percent_of_the_mean_size": 42.6, "mean_absolute_difference_in_changes_between_members_as_percent_of_their_mean_size": null}}}, {"quantity": "the width of the film's window of self-limited growth up to 400 °C, in K (25 for each temperature in it)", "methods_and_checks": ["Our own mean-field simulations of thermal ALD on one face of the film, every 25 °C from 50 to 650 °C, with rate constants from plane-wave DFT: rev-vdW-DF2's structures and vibrations, and each functional's single points. Doses are 10 Pa of the precursor for 2 s and 100 Pa of each co-reactant for 10 s. optB88-vdW is close kin to rev-vdW-DF2, and RPBE has no dispersion, which can give a molecule a false barrier to landing. The model has only the film's own surface and buries free carbon only where a quantity says so, so it can miss the decomposition that ends a real window. It assumes that by-products never return, so that an uphill cycle can run, that a dose of Si or B limits itself, and that just one layer of a compound film can react in a cycle, and mixes freely. It also assumes that H and a co-reactant's own species don't crowd the precursor's, though in DFT's layers they do. Many windows rest on that, so a note gives rev-vdW-DF2's value with shared crowding where it differs. Each cycle has its own list of steps, whose choice can change a carbon-bearing precursor's growth hundreds of times, and decide whether there is any. A full layer can jam, since a step's products need their whole size in it, which can give a false lack of growth. Growth can be very sensitive to those sizes: making one residue 7% smaller cut one cycle's a hundredfold, and giving fragments that differ only in H their own sizes, in place of one, moved some onsets by over 200 K, in several functionals alike. Growth counts as the film's where it's near its composition, the precursor doesn't go on depositing with its residues, and no one foreign solid stays favoured, with over one atom a nm² of its foreign elements on the face, through all the doses (in unlimited growth, the precursor's) of the last cycle, or of most of the last ones where they swing. One usually is after some dose, so a real film may be impure. Growth doesn't count as self-limited where a longer dose of the precursor, or of a co-reactant with Al or Zn, was found to raise the deposit steeply, to several layers. All four functionals put every checked deposition from a halide, a carbonyl or RuO4 too far uphill, by about half of its enthalpy's mean size, so a lack of growth, or etching, may be false even where they agree. This model missed our pass mark against published processes (70% of each outcome right, and temperatures within 50 K, better than guessing their median and 75% in order). So did an earlier version, whose cases guided its changes. It ran at its own doses, on flat faces, and is fitted to no case, but wasn't built blind to any. Growth counted, self-limited or not, at any temperature that the paper tried, unless one foreign solid stayed favoured. The figures are rev-vdW-DF2's. Its new cases are too few for a pass. Of 6 processes that grew the metal, it grew it in 3, but all of those are just old cases with one more dose. In 6 that grew an oxide or a nitride, it grew no metal, but nothing else either. For 7 precursors, its temperatures of decomposition were a mean 219 K from the published ones (42% of the absolute temperature; +162 K with its sign), or 120 K (23%; +40 K) if their carbon can become graphite, against 85 K for guessing their median. Many of the published ones are only upper bounds, and one is disputed. On the old cases, which are no test of the changes, it grew the metal in 19 of the 24 that did (RPBE in 4, and rev-vdW-DF2 in 2 if every adsorbate crowds every other), and wrongly in 3 of the 11 that didn't. It was off by 78 K (16%; +58 K) in 18 lowest reported temperatures of growth, against 47 K for guessing, and by 267 K (50%; +255 K) in 8 of decomposition, or 126 K (24%; +37 K) with graphite, against 86 K. Temperatures outside 50 to 650 °C count as those ends, and without graphite 9 of the 15 precursors didn't decompose below 650 °C. Most of the processes that grew the metal burn the ligands of Ru, Rh or Ir, and none confirms the model's growth from a chloride, or of a silicide or an aluminide. The model also missed our pass mark on published processes for Co, Cu, Ni, Pt, W and four nitrides, with no silicide or aluminide among them. They were listed beforehand, but the model was then changed after runs on closely related cycles, and a few weren't calculated. In rev-vdW-DF2 it grew the metal in 13 of 15 that did (7 if every adsorbate crowds every other, and 4 in RPBE), though two of those were only a Cu precursor's own decomposition. The count stayed at 13 until more of nitrogen's steps were added, which made it 14, but that came after these results had been seen, so the gain is no test. It grew the metal in just 2 of 12 more that had been set aside as poorer tests. It grew a conducting nitride in 2 of 10 that did, and only from 450 °C. Of 28 that gave an oxide, another nitride or nothing, it wrongly grew the conductor in 11 (4 with that crowding), and nothing in 14. With O₂ or O₃ as the only co-reactant, all 12 processes of Co, Cu, Ni and W really gave oxides, but it gave the metal in 7. It was off by a mean 122 K (23% of the absolute temperature; +89 K with its sign) in 11 lowest reported temperatures of growth, most of all on the nitrides, against 79 K for guessing their median. In 11 temperatures of decomposition, many only bounds and none on Cu or Ni, it was off by 264 K (51%; +264 K), or 135 K (26%; +84 K) with graphite, against 66 K. Those figures count as 650 °C the 2 that didn't grow below that, and the 7 that didn't decompose (1 with graphite)."], "members": [{"member": "NiSi(010)", "note": "Any metal from the precursor by itself grows at this compound face's rates, though it would soon cover the face, so such growth may be false. The precursor's carbon has no sink in the model's main runs, so any that stays shuts the face, and limits the growth by assumption. A lack of deposition by the precursor alone, or a window's upper end, is therefore no sign that it's stable. In the other limit, if its carbon can also become graphite with no barrier, which may be too easy, the precursor alone first goes on depositing at 50 °C in rev-vdW-DF2. Only bare C atoms and chains become graphite, so any other fragments can jam the face, and delay that by over 100 K. In rev-vdW-DF2 at 50 to 175 °C a dose converts or removes nearly all of the main solid in the one layer within reach, so with a deeper reach it might go on. Near or below the simulated amounts of Ni* and O*, DFT's layers rebuild the face or react, so their saturation is unsure, and a real face may go on reacting.", "r²SCAN+rVV10": 0.0, "optB88-vdW": 0.0, "RPBE": 0.0}, {"member": "NiSi(111)", "note": "With shared crowding, 125 K. Any metal from the precursor by itself grows at this compound face's rates, though it would soon cover the face, so such growth may be false. The precursor's carbon has no sink in the model's main runs, so any that stays shuts the face, and limits the growth by assumption. A lack of deposition by the precursor alone, or a window's upper end, is therefore no sign that it's stable. In the other limit, if its carbon can also become graphite with no barrier, which may be too easy, the precursor alone first goes on depositing at 250 °C in rev-vdW-DF2. Only bare C atoms and chains become graphite, so any other fragments can jam the face, and delay that by over 100 K. In rev-vdW-DF2 at 275 to 400 °C a dose converts or removes nearly all of the main solid in the one layer within reach, so with a deeper reach it might go on.", "r²SCAN+rVV10": 0.0, "RPBE": 0.0}, {"member": "NiSi₂(111)", "note": "With shared crowding, 25 K. Any metal from the precursor by itself grows at this compound face's rates, though it would soon cover the face, so such growth may be false. The precursor's carbon has no sink in the model's main runs, so any that stays shuts the face, and limits the growth by assumption. A lack of deposition by the precursor alone, or a window's upper end, is therefore no sign that it's stable. In the other limit, if its carbon can also become graphite with no barrier, which may be too easy, the precursor alone first goes on depositing at 275 °C in rev-vdW-DF2. Only bare C atoms and chains become graphite, so any other fragments can jam the face, and delay that by over 100 K. Near or below the simulated amounts of Ni*, DFT's layers rebuild the face or react, so their saturation is unsure, and a real face may go on reacting.", "r²SCAN+rVV10": 0.0, "optB88-vdW": 0.0, "RPBE": 0.0}, {"member": "δ-Ni₂Si(100)", "note": "Any metal from the precursor by itself grows at this compound face's rates, though it would soon cover the face, so such growth may be false. The precursor's carbon has no sink in the model's main runs, so any that stays shuts the face, and limits the growth by assumption. A lack of deposition by the precursor alone, or a window's upper end, is therefore no sign that it's stable. In the other limit, if its carbon can also become graphite with no barrier, which may be too easy, the precursor alone first goes on depositing at 50 °C in rev-vdW-DF2. Only bare C atoms and chains become graphite, so any other fragments can jam the face, and delay that by over 100 K. Near or below the simulated amounts of Si*, DFT's layers rebuild the face or react, so their saturation is unsure, and a real face may go on reacting.", "r²SCAN+rVV10": 0.0, "optB88-vdW": 0.0, "RPBE": 0.0}]}]}